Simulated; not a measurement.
{"formula": "Au(AsF6)2", "space_group": "P-1", "property": "effective masses", "method": {"name": "r²SCAN+rVV10 without spin–orbit coupling or phonons, as the bare bands' conductivity masses, averaged over each edge's carriers at 300 K", "program": "The DFT code and BoltzTraP2 26.3.1", "known_error": "We have no test on magnets or on bands as narrow as its electrons' and holes', whose masses depend strongly on the functional, and whose real carriers often hop as small polarons."}, "notes": ["A carrier's mass is the harmonic mean over directions.", "The distance to the next band is the least at one k-point, among the states within 0.1 eV of the edge.", "Spin–orbit coupling on its heavy atoms can change the masses markedly.", "The moments are held in their order, which a real crystal may have lost at 300 K. Another order, even of nearly the same energy, can halve or double a heavy mass.", "Values are capped at 50 mₑ. A heavier mass is only rough, and the interpolation's noise can make it far too light.", "The remaining notes are on the crystal's structure and ground state.", "Without a U, the gap in r²SCAN+rVV10 of a compound with moments on an open d shell can be several times too narrow.", "With spin–orbit coupling a gap in r²SCAN+rVV10 is usually too narrow, so it needn't be nearer the real one than the gap without.", "r²SCAN+rVV10 can choose the wrong magnetic order, or give one to a crystal that really has none."], "caution": "Some of these results are doubtful; see the notes after them.", "values": {"electron_mass_mₑ": "over 50", "electron_masses_by_direction_mₑ": {"at 8° from b": "over 50", "at 18° from [10−1]": "over 50", "at 12° from [1−11]": "over 50"}, "electron_density_of_states_mass_mₑ": 25, "effective_density_of_conduction_states_at_300_K_per_cm3": 3.2e+21, "distance_to_the_next_conduction_band_of_its_spin_eV": 1.98, "hole_mass_mₑ": "over 50", "hole_masses_by_direction_mₑ": {"at 20° from [011]": "over 50", "at 20° from [11−1]": "over 50", "at 17° from [1−11]": "over 50"}, "hole_density_of_states_mass_mₑ": 23, "effective_density_of_valence_states_at_300_K_per_cm3": 2.8e+21, "distance_to_the_next_valence_band_of_its_spin_eV": 0.33}, "structure": {"cell": {"a": 5.063, "b": 5.093, "c": 8.303, "alpha": 76.29, "beta": 88.09, "gamma": 69.66}, "sites": [["Au", "1a", 0, 0, 0], ["As", "2i", 0.2457, 0.5325, 0.7307], ["F", "2i", 0.103, 0.2685, 0.2621], ["F", "2i", 0.1764, 0.2999, 0.6371], ["F", "2i", 0.2129, 0.2997, 0.9349], ["F", "2i", 0.2948, 0.7603, 0.5586], ["F", "2i", 0.3173, 0.744, 0.8645], ["F", "2i", 0.4003, 0.6683, 0.2375]], "relaxed_in": "r²SCAN+rVV10", "starting_structure": "a guess, made by putting other elements into another crystal's structure, and relaxing or resizing it with learned potentials"}, "ground_state": {"method": "r²SCAN+rVV10", "program": "dft", "energy_above_hull_meV_per_atom": 0, "magnetic_order": "antiferromagnetic"}, "notes_on_the_results": {"notes": ["Electrons: 94 mₑ at 8° from b, 330 at 18° from [10−1] and 1500 at 12° from [1−11], with a harmonic mean of 210. Their density-of-states mass, with all bands and valleys, is 25.2 mₑ. At the edge's own wavevector, the next band of its spin lies 3.21 eV higher. Among the states within 0.1 eV of the edge, that vertical distance falls to about 1.98 eV.", "Holes: 87 mₑ at 20° from [011], 170 at 20° from [11−1] and 990 at 17° from [1−11], with a harmonic mean of 160. Their density-of-states mass, with all bands and valleys, is 23.2 mₑ. At the edge's own wavevector, the next band of its spin lies 0.38 eV lower. Among the states within 0.1 eV of the edge, that vertical distance falls to about 0.33 eV.", "The gap of these bands, 1.58 eV, is well under HSE06's, 3.19, so their edges may be other states than the real ones, or have other shapes.", "The magnetic cell is twice as large as the crystal's primitive cell. That folds the bands, so the next band can be the same one, brought from another wavevector.", "The remaining notes are on the crystal's structure and ground state.", "The ground state's band edges weren't searched for again with spin–orbit coupling, so its gap with that may be too wide."]}, "run_times": {"this_property": ["r²SCAN+rVV10 single point with band energies, 4 runs (30 atoms, 112 k-points, spin-polarised): from 45 s (bands at 40 k-points) to 89 s (bands at 320 k-points) on 16 vCPUs (AMD EPYC), summing to 4.4 min.", "BoltzTraP2, band interpolation and Boltzmann transport (30 atoms, 6 bands, 76 irreducible k-points): 4 s on 4 vCPUs (AMD EPYC).", "Together these used 71 vCPU-minutes."]}}